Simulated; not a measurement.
{"series": "Core-level shifts of W in wurtzite GaN", "what_changes": "its site, its partner and the charge", "about": "These values are gathered from the members' own records, and the series may have further members that aren't given here. A pair of members is compared in the methods that have both. The methods disagree on it if two put it in opposite orders, each by more than any stated margin, and it's otherwise too close to tell if one is within that margin. Signs are counted likewise. A percentage is null where the mean size is within the margin. Agreement between methods doesn't show that they're right.", "quantities": [{"quantity": "its W 4f shift, against the line of W_i(0) in the same crystal, in eV", "methods_and_checks": ["Each is a ΔSCF shift in VASP, with a whole core hole, on r²SCAN's structure in a cell of 156 sites, and is positive for a higher binding energy. A small v is a vacancy. This method missed its lab check: r²SCAN's shifts of hosts' atoms were a mean 56% off those measured for the same bonds at surfaces, at interfaces and in films, mostly too large at charged defects and too small at neutral ones, and its shifts of guests were 89% off. That of Si–H in silicon had the wrong sign, and no metal's line was checked."], "members": [{"member": "W_Ga(+3)", "note": "The W has 4 N at 1.88 Å. Of the reference W_i(0): In the search for starts, the same atoms had a lower state as another defect, so this one is metastable.", "r²SCAN": 5.45, "HSE06": 5.95, "PBEsol": 4.99}, {"member": "W_i(+4)", "note": "The W has 5 N at 1.78 to 2.24 Å and 5 Ga at 2.42 to 2.65 Å. Of the reference W_i(0): In the search for starts, the same atoms had a lower state as another defect, so this one is metastable.", "r²SCAN": 4.4, "HSE06": 4.7, "PBEsol": 4.12}], "agreement": {"margin": 0.1, "all methods": {"on_each_member's_sign": {"agree": 2, "disagree": 0}, "on_each_pair's_order": {"agree": 1, "disagree": 0}}, "HSE06 against r²SCAN": {"on_each_member's_sign": {"agree": 2, "disagree": 0}, "on_each_pair's_order": {"agree": 1, "disagree": 0}, "mean_difference": 0.4, "mean_absolute_difference_as_percent_of_the_mean_size": 8.1, "mean_absolute_difference_in_changes_between_members_as_percent_of_their_mean_size": 19.0}, "PBEsol against r²SCAN": {"on_each_member's_sign": {"agree": 2, "disagree": 0}, "on_each_pair's_order": {"agree": 1, "disagree": 0}, "mean_difference": -0.37, "mean_absolute_difference_as_percent_of_the_mean_size": 7.5, "mean_absolute_difference_in_changes_between_members_as_percent_of_their_mean_size": 17.1}}}]}